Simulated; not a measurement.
{"formula": "In2SnS4", "space_group": "Pnma", "property": "band gap", "method": {"name": "HSE06, without phonons or spin–orbit coupling, but for the values that name the coupling", "program": "dft", "known_error": "In our tests on 150 semiconductors to which it gave 1 to 4 eV, HSE06 missed the measured gap by 0.3 eV on average, and was up to about 1 eV too narrow in ionic ones."}, "notes": ["The change that spin–orbit coupling makes to the gap is from HSE06 made self-consistent with it."], "structure": {"cell": {"a": 12.535, "b": 3.943, "c": 13.19}, "sites": [["In", "4c", 0.0683, 0.25, 0.0996], ["In", "4c", 0.1119, 0.25, 0.6305], ["Sn", "4c", 0.2945, 0.25, 0.8648], ["S", "4c", 0.0882, 0.25, 0.444], ["S", "4c", 0.2738, 0.25, 0.1769], ["S", "4c", 0.3802, 0.25, 0.4801], ["S", "4c", 0.4663, 0.25, 0.736]], "relaxed_in": "r²SCAN", "starting_structure": "a guess, made by putting other elements into another crystal's structure, and relaxing or resizing it with learned potentials"}, "values": {"band_gap_eV": 1.34, "gap_type": "direct", "valence_top_at": "Γ", "conduction_bottom_at": "Γ", "least_direct_gap_eV": 1.34, "band_gap_with_spin_orbit_eV": 1.34, "least_direct_gap_with_spin_orbit_eV": 1.34}, "ground_state": {"method": "r²SCAN", "program": "dft", "energy_above_hull_meV_per_atom": 22, "band_gap_eV": 0.99, "band_gap_with_spin_orbit_eV": 0.99, "magnetic_order": "none"}, "run_times": {"this_property": ["HSE06 single point with band energies (28 atoms, 24 k-points, bands at 3 k-points): 42 s on 32 vCPUs (AMD EPYC).", "HSE06 single point (28 atoms, 6 k-points): 15 s on 16 vCPUs (AMD EPYC).", "HSE06+SOC single point (28 atoms, 6 k-points): 54 s on 32 vCPUs (AMD EPYC).", "Together these used 55 vCPU-minutes."]}}